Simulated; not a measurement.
{"property": "local vibrational modes of a defect", "host": "θ-Al₂O₃", "formula": "Al2O3", "defect": "a vacancy of Al paired with an interstitial H", "symbol": "v_Al–H_i", "charge": "-2", "space_group_of_the_host": "C2/m", "series": ["Local modes of an interstitial H paired with another defect, in θ-Al₂O₃", "Local modes of v_Al–H_i in θ-Al₂O₃, by charge", "Local modes of v_Al–H_i(-2) across hosts"], "method": "Every value is calculated by DFT, and not measured, in the plane-wave PAW program VASP 6.6.1, and is in the meta-GGA r²SCAN unless it's under another method's name. The cell has 190 sites, on the lattice of r²SCAN in our DFT code, with one mean-value k-point, a cutoff of 500 eV and the PAW files Al, H_GW and O_GW_new. Its charge has a uniform background, and its forces no correction for that. Each run began with a rough one in PBEsol, from neutral atoms, whose mismatch in charge can set off a BRMIX warning there. The form and spin that it starts from were the lowest at this charge in HSE06, in a search of many sites, shapes and spins in our DFT code, on an earlier build, in which this charge is stable for some Fermi levels. That leaves out states whose carrier spreads into the host's bands. Such a search misses a lower form in about 4% of cases. r²SCAN relaxed that start, and moved the light atom (H#1) by ±0.02 Å along three axes. The other force constants began as the perfect supercell's in r²SCAN, with guessed springs for new bonds. Those that a local mode needs were then calculated, by further moves along it, until at least 95% of it lay along calculated moves. That analysis is by our own code. To compare methods, r²SCAN, the screened hybrid HSE06 and the GGAs PBEsol and RPBE were each set to relax the defect in a cell of 100 sites with one k-point, and to move it there along the highest of those modes, up to three (only the highest of a degenerate set), allowing for a small change in their shape. All keep that one lattice. Each method's own would change its values. A stretch's anharmonic levels solve Schrödinger's equation on r²SCAN's curve along that mode alone. That leaves out its coupling to bends, rotation and the neighbours' own motion, which matters most for H between two atoms or in a strong hydrogen bond. There is no dispersion term, spin–orbit coupling, temperature or zero-point expansion of the lattice.", "lab_check": "For modes of H, r²SCAN passed a check against 43 measured lines, mostly stretches, in Si, Ge, III–V and II–VI compounds and oxides. Taking the anharmonic fundamental where one is given, it was 3.3% off on average and 12% at worst, and its changes between defects in one host were 15% off, with the right sign in all 61 that were over 3%. Ten of those stretches have only a harmonic value, which was 5% too high on average. With the same anharmonic shifts, HSE06 was about 4% off (mostly too high), PBEsol 6% (mostly too low) and RPBE 3%. Over both H and heavier atoms, 45 isotope shifts were 4.6% off. Most of the measured lines were read in abstracts, reviews and tables, and no mode in a gap of the host's bands was among them.", "known_error": "Most defects' modes in such crystals differ by under 3% between this cell and a smaller one. But among those for which the smaller was given up, as here, they differed by up to 15%, and no cell larger than this one was tried. Harder PAW files at 950 eV changed 115 defects' modes by 0.5% on average and 7% at most. Moving every atom changed three defects' by at most 0.2%. A mode near a band's edge can count as local in one cell and not in another, and one can be missed if it's weakly localised, above all in a gap, or if it lies mostly on a displaced neighbour. Under 1,000 cm⁻¹ HSE06's values, which come from its forces, are now and then rough. ", "definitions": "A local mode here lies outside the perfect crystal's phonon bands (over 1% above their top, or in a gap and 2.5% clear of them), and has at least 30% of its kinetic energy on the light atoms and their neighbours. The defect's other atoms may have modes of their own, which are given apart, and only where they were calculated and lie over 2% above the bands. The point group is that of the atoms within about 3 Å of the defect, to 0.05 Å. Modes that it makes degenerate are given as one, at their mean, since the cell's shape and its k-points can split them, and can lower the point group too. Wavenumbers are harmonic unless they're called anharmonic, and are for each element's commonest isotope. Whether a mode shows in infrared absorption or Raman scattering isn't calculated. A light atom's force constants and own wavenumbers are with every other atom held, along its three principal axes, and aren't lines of a spectrum. Its quartiles are those of the wavenumbers among which its kinetic energy along that axis is shared once all atoms move. Inside the host's bands these are rough, since they rest mostly on the perfect crystal's force constants, and are no sharp lines. A small v is a vacancy.", "notes": ["A smaller cell, of 100 sites, was tried first and given up. A light atom's bond came out 0.4% off the search's."], "structure_in_r²SCAN": {"shape": "One Al lies between the sites, with 6 O at 1.86 to 1.95 Å. One Al lies between the sites, with 6 O at 1.81 to 2.10 Å. One H lies between the sites, with 1 O at 0.97 Å. A 4-fold site of Al is empty, 1.73 Å from the Al, 4.53 Å from the Al and 0.91 Å from the H. A 4-fold site of Al is empty, 1.75 Å from the Al, 1.95 Å from the Al and 4.37 Å from the H. A 4-fold site of Al is empty, 4.36 Å from the Al, 1.55 Å from the Al and 6.49 Å from the H.", "point_group": "Cs", "atoms_Å": {"H#1": "0.000 0.000 0.000", "O#2": "-0.359 0.003 -0.899", "Al#3": "0.750 0.002 2.509", "Al#4": "-0.031 -0.011 5.439", "O#5": "1.054 -1.385 1.310"}, "largest_force_left_eV/Å": 0.01}, "electrons_in_r²SCAN": {"net_spin_μB": 0, "least_gap_within_one_spin_at_the_k_point_eV": 5.72, "energies_of_other_net_spins_above_it_unrelaxed_with_100_sites_and_one_k_point_eV": {"2 μB": 6.34}}, "top_of_the_host's_phonon_bands_in_r²SCAN": "955 cm⁻¹, from the force constants of a perfect cell of 190 sites. Those lack the long-range field of the longest longitudinal optical waves, which may lie higher, or in a gap. Without that field a gap among the optical bands can also close, and a mode in it then isn't listed.", "local_modes": [{"r²SCAN_wavenumber_cm⁻¹": 3681, "degeneracy": 1, "lies": "285% above the host's phonon bands", "motion": "It mainly stretches O#2–H#1.", "shares_of_its_kinetic_energy": {"H#1": 0.94, "O#2": 0.06}, "moves_for_a_longest_of_1": {"H#1": "0.35 0.00 0.94", "O#2": "-0.02 0.00 -0.06"}, "changes_of_bonds_with_those_moves": {"H#1–O#2": 1.06}, "isotopes_in_r²SCAN": [{"change": "D in place of H at H#1", "wavenumber_cm⁻¹": 2679, "shift_cm⁻¹": -1002.3, "ratio_of_H's_to_D's": 1.374}, {"change": "¹⁸O in place of ¹⁶O at O#2", "wavenumber_cm⁻¹": 3669, "shift_cm⁻¹": -11.7}], "anharmonic_in_r²SCAN": {"fundamental_cm⁻¹": 3508, "change_from_the_harmonic_%": -4.7, "first_overtone_cm⁻¹": 6835, "fundamental_with_D_cm⁻¹": 2588, "ratio_of_H's_to_D's": 1.355, "change_in_O#2–H#1_in_Å_and_energy_in_eV": ["-0.250 2.932", "-0.125 0.505", "0.000 0.000", "0.125 0.278", "0.250 0.856", "0.375 1.499", "0.500 2.105"]}, "by_method_with_100_sites_and_one_k_point_cm⁻¹": {"r²SCAN": 3760, "HSE06": 3821, "PBEsol": 3570, "RPBE": 3670}, "methods'_range_as_%_of_their_mean": 6.8}], "light_atoms_in_r²SCAN": [{"atom": "H#1", "neighbours_Å": {"O#2": 0.968}, "nearest_N_O_or_F_that_it_faces": "O#5, at 2.18 Å from it and 2.97 Å from O#2, with an angle of 138° at the H", "principal_axes": [{"axis": "-0.35 0.00 -0.94", "force_constant_eV/Å²": 47.4, "own_wavenumber_cm⁻¹": 3576, "quartiles_cm⁻¹": [3680, 3680, 3680]}, {"axis": "0.01 1.00 0.00", "force_constant_eV/Å²": 2.92, "own_wavenumber_cm⁻¹": 888, "quartiles_cm⁻¹": [890, 960, 960]}, {"axis": "0.94 -0.01 -0.35", "force_constant_eV/Å²": 1.28, "own_wavenumber_cm⁻¹": 588, "quartiles_cm⁻¹": [490, 600, 670]}], "harmonic_zero_point_energy_saved_by_D_meV": 89}], "bonds_by_method_with_100_sites_and_one_k_point_Å": {"H#1–O#2": {"r²SCAN": 0.963, "HSE06": 0.96, "PBEsol": 0.979, "RPBE": 0.969}, "H#1···O#5": {"r²SCAN": 2.194, "HSE06": 2.193, "PBEsol": 2.151, "RPBE": 2.164}}, "host_crystal": {"primitive_cell_Å": ["0.0000 2.9100 0.0000", "-1.3533 0.0000 5.4554", "5.9045 -1.4550 -0.0128"], "supercell_matrices": {"190 sites": [[4, -1, 0], [1, -1, -2], [3, 2, 1]], "100 sites": [[-2, 1, 1], [-3, -1, -1], [0, -2, 0]]}}, "run_times": ["r²SCAN relaxation, force constants and local modes, in VASP, in the small cell (100 atoms): 3,211 s on 16 vCPUs (AMD EPYC).", "r²SCAN relaxation, force constants and local modes, in VASP, in the main cell (190 atoms): 9,426 s on 16 vCPUs (AMD EPYC).", "r²SCAN relaxation and displacements, in VASP, in the small cell (100 atoms): 1,319 s on 16 vCPUs (AMD EPYC).", "HSE06 relaxation and displacements, in VASP, in the small cell (100 atoms): 951 s on 32 vCPUs (Intel Xeon).", "PBEsol relaxation and displacements, in VASP, in the small cell (100 atoms): 330 s on 16 vCPUs (Intel Xeon).", "RPBE relaxation and displacements, in VASP, in the small cell (100 atoms): 406 s on 16 vCPUs (AMD EPYC).", "r²SCAN single point at another spin, in VASP, in the small cell (100 atoms): 292 s on 16 vCPUs (AMD EPYC)."]}